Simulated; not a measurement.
{"material": "R-3c AlF₃(10-14) on Fd-3m Si(110)", "family": "junctions of semiconductors and insulators", "design": {"substrate": "Si", "film": "AlF3", "fit": 1}, "method": "One abrupt interface between two stoichiometric slabs in vacuum, at 0 K, with the film strained to the substrate. Indices are on the axes of each space group's standard setting. Each crystal was relaxed beforehand in r²SCAN+rVV10 in VASP. The learned potential PET-MAD ranked its faces and endings, and with D3 chose the arrangement, and but for magnetic metals and some other magnets set the film's thinning and inner displacements and each slab's far face, which DFT holds as they are. r²SCAN+rVV10 in our DFT code (PAW, 480 eV, dipole correction) relaxed up to 6 Å on each side of the interface, and the same atoms of each slab alone, for up to three pairs of endings. The values are those of the pair with the highest work of separation less the cost of its two cuts, which is the potential's less what the bare slabs gain in DFT. Band edges are those of the unstrained bulk crystals in HSE06, plus any spin–orbit shift from r²SCAN in VASP, lined up by the atoms' potentials in each slab's middle, and followed to the interface along any field there.", "check_against_measurements": {"summary": "The valence offsets were compared with published measurements on 103 pairs, whatever face was measured, and the conduction offsets on 40, many of them derived from measured gaps. They were 0.91 and 0.93 eV off (root mean square). Half of the valence offsets were within 0.38 eV, but 19 missed by over 1 eV, and the worst by 3.9 eV. Sorted afterwards, those with a face that is said to be made neutral by a partly filled plane, or with a warning of a field, did no better than predicting no change, and those with a gap of over 6 eV were about 1.2 eV off. The work and the dipole are unchecked. About a fifth of the library was added after this comparison: most of its magnets, ordered alloys and semimetals, every crystal of over 24 atoms, and those with Pr, Nd or a noble gas.", "properties": {"valence offset": {"bar": "missed, with a mean error in a change of 0.92 eV, against a bar of 0.35 and 1.76 for predicting no change", "least_change_taken_as_resolved": "0.95 eV"}, "conduction offset": {"bar": "missed, with a mean error in a change of 0.70 eV, against a bar of 0.35 and 1.42 for predicting no change", "least_change_taken_as_resolved": "0.95 eV"}}}, "known_limit": "Our DFT code often warns that a k-mesh, which is shifted off Γ, lacks the crystal's symmetry. For 107 bulk crystals with that warning, the HSE06 gaps were within 0.1 eV of VASP's. Its effect on the slabs is untested.", "warnings": ["Nothing tests how far the two crystals would react in time, or whether this interface could be grown. Other faces, endings or oxygen contents can give very different values."], "caution": "Some of these results are doubtful; see the notes after them.", "substrate": {"formula": "Si", "space_group": "Fd-3m", "lattice_lengths_A": [5.431, 5.431, 5.431], "face": "(110)", "cells_in_the_ending": 1, "outer_planes_before_relaxing": "Si₂, Si₂ at 1.9 Å", "hse06_gap_eV": 1.12, "r2scan_rvv10_gap_without_spin_orbit_coupling_eV": 0.72, "spin_orbit_coupling_included": false, "bare_ionisation_energy_eV": 5.51, "bare_electron_affinity_eV": 4.39}, "film": {"formula": "AlF3", "space_group": "R-3c", "lattice_lengths_A": [4.795, 4.795, 12.48], "face": "(10-14)", "cells_in_the_ending": 1, "outer_planes_before_relaxing": "F₂, Al₂F₂ at 1.0 Å, F₂ at 2.0 Å, F₂ at 2.5 Å", "on_the_relaxed_bare_face": "each element's outermost atom lies at a depth of 0.0 Å for F and 1.4 Å for Al", "note": "The lattice lengths are the unstrained crystal's, and the bare levels the strained film's.", "hse06_gap_eV": 10.75, "r2scan_rvv10_gap_without_spin_orbit_coupling_eV": 9.22, "spin_orbit_coupling_included": false, "bare_ionisation_energy_eV": 13.86, "bare_electron_affinity_eV": 3.12}, "fit": "2 cells of AlF₃(10-14) on 3 of Si(110), with [20-2-1] along [1-1-2], in 62.6 Å² and 206 atoms; the film is strained by −1.9% and −4.0% in the plane and +0.5% along its normal", "values": {"valence_offset_eV": -7.09, "conduction_offset_eV": 2.54, "work_of_separation_J_per_m2": 0.79, "shortest_distance_across_A": 1.76, "interface_dipole_eV": 1.26, "alignment": "straddling (type I), with the lower conduction edge in Si and the higher valence edge in Si"}, "standard_errors": {}, "definitions": {"valence_offset_eV": "The film's valence edge less the substrate's.", "conduction_offset_eV": "The film's conduction edge less the substrate's.", "work_of_separation_J_per_m2": "The energy to part the interface into two relaxed slabs, with the film still strained.", "shortest_distance_across_A": "The shortest distance between an atom of the substrate and one of the film.", "interface_dipole_eV": "How far joining raises the film's levels against the substrate's, from where a common vacuum level puts them."}, "search": ["the learned potential PET-MAD, with D3's dispersion, relaxed 32 placings of 3 pairs of endings, and has a work of separation of 0.96 J/m² for this one", "Si ends, before relaxing and in one cell of its face, in Si₂, Si₂ at 1.9 Å", "AlF₃ ends, before relaxing and in one cell of its face, in F₂, Al₂F₂ at 1.0 Å, F₂ at 2.0 Å, F₂ at 2.5 Å", "the far face of Si, away from the interface, is capped with hydrogen, which the count of atoms includes"], "other_endings": ["in the same DFT with AlF₃ ending in F₂, Al₂F₂ at 1.5 Å, F₂ at 2.5 Å, F₂ at 3.0 Å, which ranks 0.14 J/m² behind: valence offset −7.32 eV, conduction offset +2.31 eV, dipole +1.00 eV and work of separation 0.67 J/m², with a bare ionisation energy of 13.83 eV for AlF₃ and F–Si nearest across (its joined cell's furthest atom, of F, moved 1.82 Å; less sure, for states deep in a bare slab's gap, a rearranged joined cell, a rearranged bare slab and the start of a reaction or of mixing)", "in the same DFT with AlF₃ ending in F, F at 0.5 Å, Al₂F₂ at 1.5 Å, F₂ at 2.5 Å (the cut goes through a plane of F₂, and leaves it partly filled, with F), which ranks 0.19 J/m² behind: valence offset −7.47 eV, conduction offset +2.16 eV, dipole +0.84 eV and work of separation 0.60 J/m², with a bare ionisation energy of 13.83 eV for AlF₃ and F–Si nearest across (its joined cell's furthest atom, of F, moved 0.97 Å; less sure, for states deep in a bare slab's gap and a rearranged bare slab)"], "bonding": "shortest distance across 1.76 Å (F–Si, the film's atom first); contacts within 1.17 times their covalent radii and 0.7 Å of both atoms' shortest: F–Si 4.8 per nm² at 1.76–1.86 Å, Al–Si 3.2 per nm² at 2.55–2.58 Å", "structure": {"cell_A": [[3.84, 5.431, 0.0], [-7.681, 5.431, 0.0], [0.0, 0.0, 57.6]], "symbols": "Si Si Si Si Si Si Si Si Si Si Si Si Si Si Si Si Si Si Si Si Si Si Si Si H H Si Si Si Si Si Si Si Si Si Si Si Si Si Si Si Si Si Si Si Si Si Si Si Si H H Si Si Si Si Si Si Si Si Si Si Si Si Si Si Si Si Si Si Si Si Si Si Si Si H H F F Al Al F F F F F F Al Al F F F F F F Al Al F F F F F F Al Al F F F F F F Al Al F F F F F F Al Al F F F F F F Al Al F F F F F F Al Al F F F F F F Al Al F F F F F F Al Al F F F F F F Al Al F F F F F F Al Al F F F F F F Al Al F F F F F F Al Al F F F F F F Al Al F F F F F F Al Al F F F F", "substrate_atoms": 78, "positions_from_the_learned_potential_A": [[-3.83, 6.79, 8.15], [-1.91, 5.45, 8.15], [-5.75, 4.08, 10.05], [-3.83, 8.15, 10.05], [-3.84, 6.79, 11.96], [-1.92, 5.44, 11.96], [-1.92, 9.5, 13.88], [-3.84, 8.15, 13.88], [-3.84, 6.79, 15.8], [-1.92, 5.43, 15.8], [-5.76, 4.07, 17.72], [-3.84, 8.15, 17.72], [-3.84, 6.79, 19.64], [-1.92, 5.43, 19.64], [-1.92, 9.5, 21.56], [-3.84, 8.15, 21.56], [-3.84, 6.79, 23.48], [-1.92, 5.43, 23.48], [-5.75, 4.08, 25.37], [-3.83, 8.15, 25.41], [-3.8, 6.88, 27.4], [-1.99, 5.41, 27.33], [-1.88, 9.46, 29.01], [-3.8, 8.24, 29.38], [-3.83, 7.65, 6.93], [-1.91, 4.58, 6.93], [0.01, 1.35, 8.15], [-5.75, 5.45, 8.15], [1.93, 4.08, 10.05], [0.01, 2.72, 10.05], [0.0, 1.36, 11.96], [-5.76, 5.44, 11.96], [1.92, 4.07, 13.88], [0.0, 2.72, 13.88], [0.0, 1.36, 15.8], [-5.76, 5.43, 15.8], [1.92, 4.07, 17.72], [0.0, 2.72, 17.72], [-0.0, 1.36, 19.64], [-5.76, 5.43, 19.64], [1.92, 4.07, 21.56], [0.0, 2.72, 21.56], [0.0, 1.36, 23.48], [-5.76, 5.43, 23.48], [1.91, 4.04, 25.37], [-0.02, 2.69, 25.43], [-0.01, 1.3, 27.37], [-5.7, 5.5, 27.23], [1.86, 3.9, 29.02], [-0.05, 2.59, 29.33], [0.01, 2.22, 6.93], [-5.75, 4.58, 6.93], [0.01, 6.79, 8.15], [1.93, 5.45, 8.15], [-1.91, 4.08, 10.05], [-3.83, 2.72, 10.05], [0.0, 6.79, 11.96], [1.92, 5.44, 11.96], [-1.92, 4.07, 13.88], [0.0, 8.15, 13.88], [-0.0, 6.79, 15.8], [1.92, 5.43, 15.8], [-1.92, 4.07, 17.72], [-3.84, 2.72, 17.72], [-0.0, 6.79, 19.64], [1.92, 5.43, 19.64], [-1.92, 4.07, 21.56], [-3.84, 2.72, 21.56], [0.0, 6.79, 23.48], [1.92, 5.43, 23.48], [-1.93, 4.07, 25.39], [-0.01, 8.14, 25.38], [-0.05, 6.71, 27.24], [1.89, 5.42, 27.26], [-1.93, 3.92, 29.11], [0.05, 8.05, 29.13], [0.01, 7.65, 6.93], [1.93, 4.58, 6.93], [-2.85, 5.9, 50.65], [0.7, 7.45, 50.67], [-0.25, 7.66, 49.33], [-2.32, 5.06, 49.32], [-3.74, 3.98, 49.31], [-0.78, 5.96, 49.3], [-1.38, 3.76, 48.46], [-1.78, 8.11, 48.46], [0.64, 7.41, 47.81], [-2.85, 5.8, 47.81], [-4.33, 6.18, 46.88], [-2.35, 8.86, 46.89], [0.0, 5.17, 46.87], [-4.75, 4.46, 46.87], [-1.47, 7.63, 45.92], [-1.94, 3.88, 45.92], [-3.4, 5.89, 45.34], [0.9, 6.92, 45.34], [-0.57, 7.36, 44.38], [-2.5, 4.64, 44.38], [-3.94, 3.63, 44.38], [-1.05, 5.66, 44.38], [-1.59, 3.44, 43.39], [-2.01, 7.81, 43.39], [0.37, 7.09, 42.86], [-3.06, 5.44, 42.86], [-4.49, 5.89, 41.87], [-2.57, 8.6, 41.87], [-0.18, 4.88, 41.87], [-4.97, 4.19, 41.87], [-1.67, 7.4, 40.88], [-2.09, 3.62, 40.88], [-3.55, 5.62, 40.36], [0.7, 6.69, 40.36], [-0.73, 7.13, 39.37], [-2.65, 4.42, 39.37], [-4.1, 3.41, 39.36], [-1.21, 5.43, 39.37], [-1.75, 3.22, 38.38], [-2.17, 7.58, 38.38], [0.21, 6.87, 37.85], [-3.21, 5.22, 37.85], [-4.65, 5.66, 36.86], [-2.73, 8.38, 36.86], [-0.34, 4.65, 36.86], [-5.13, 3.96, 36.86], [-1.84, 7.13, 35.93], [-2.25, 3.35, 35.84], [-3.74, 5.39, 35.29], [0.52, 6.45, 35.33], [-0.96, 6.89, 34.42], [-2.81, 4.14, 34.36], [-4.29, 3.17, 34.37], [-1.37, 5.17, 34.32], [-1.87, 3.05, 33.2], [-2.47, 7.26, 33.49], [-0.01, 6.73, 32.89], [-3.43, 4.82, 32.77], [-4.96, 5.16, 32.06], [0.88, 5.65, 31.86], [-0.44, 4.49, 31.77], [-1.53, 8.89, 31.87], [-2.18, 6.47, 31.11], [0.28, 6.89, 30.41], [0.99, 3.19, 50.65], [-3.14, 10.16, 50.67], [-4.09, 10.38, 49.33], [1.52, 2.34, 49.32], [0.1, 1.27, 49.31], [-4.62, 8.68, 49.3], [-5.22, 6.48, 48.46], [2.06, 5.4, 48.46], [-3.2, 10.12, 47.81], [0.99, 3.09, 47.81], [-0.49, 3.47, 46.88], [1.49, 6.14, 46.89], [-3.84, 7.88, 46.87], [-0.91, 1.74, 46.87], [2.37, 4.91, 45.92], [-5.78, 6.6, 45.92], [0.44, 3.17, 45.34], [-2.94, 9.63, 45.34], [3.27, 4.64, 44.38], [1.35, 1.93, 44.38], [-0.1, 0.91, 44.38], [-4.89, 8.37, 44.38], [-5.43, 6.16, 43.39], [1.83, 5.09, 43.39], [-3.47, 9.81, 42.86], [0.78, 2.73, 42.86], [-0.65, 3.17, 41.87], [1.27, 5.89, 41.87], [-4.02, 7.59, 41.87], [-1.13, 1.47, 41.87], [2.17, 4.69, 40.88], [-5.93, 6.34, 40.88], [0.29, 2.91, 40.36], [-3.14, 9.4, 40.36], [3.11, 4.42, 39.37], [1.19, 1.7, 39.37], [-0.26, 0.69, 39.36], [-5.05, 8.15, 39.37], [-5.59, 5.93, 38.38], [1.67, 4.87, 38.38], [-3.63, 9.58, 37.85], [0.63, 2.5, 37.85], [-0.81, 2.95, 36.86], [1.11, 5.67, 36.86], [-4.18, 7.37, 36.86], [-1.28, 1.25, 36.86], [1.97, 4.45, 35.8], [-6.13, 6.08, 35.9], [0.09, 2.68, 35.3], [-3.31, 9.16, 35.29], [-4.75, 9.57, 34.3], [0.99, 1.43, 34.41], [-0.48, 0.44, 34.29], [-5.23, 7.85, 34.35], [-5.93, 5.47, 33.45], [1.52, 4.65, 33.22], [-3.9, 9.18, 32.7], [0.57, 2.21, 32.8], [-0.76, 2.74, 31.8], [-3.04, 7.77, 31.82], [-4.61, 6.86, 31.97], [-1.47, 1.14, 31.84], [1.73, 4.77, 30.53], [-5.47, 5.24, 30.33]], "relaxed_positions_A": [[-3.83, 6.79, 8.15], [-1.91, 5.45, 8.15], [-5.75, 4.08, 10.05], [-3.83, 8.15, 10.05], [-3.84, 6.79, 11.96], [-1.92, 5.44, 11.96], [-1.92, 9.5, 13.88], [-3.84, 8.15, 13.88], [-3.84, 6.79, 15.8], [-1.92, 5.43, 15.8], [-5.76, 4.07, 17.72], [-3.84, 8.15, 17.72], [-3.84, 6.79, 19.64], [-1.92, 5.43, 19.64], [-1.92, 9.5, 21.56], [-3.84, 8.15, 21.56], [-3.84, 6.79, 23.48], [-1.92, 5.43, 23.48], [-5.74, 4.08, 25.37], [-3.81, 8.15, 25.42], [-3.77, 6.89, 27.42], [-2.0, 5.34, 27.42], [-1.84, 9.46, 28.95], [-3.79, 8.3, 29.37], [-3.83, 7.65, 6.93], [-1.91, 4.58, 6.93], [0.01, 1.35, 8.15], [-5.75, 5.45, 8.15], [1.93, 4.08, 10.05], [0.01, 2.72, 10.05], [0.0, 1.36, 11.96], [-5.76, 5.44, 11.96], [1.92, 4.07, 13.88], [0.0, 2.72, 13.88], [0.0, 1.36, 15.8], [-5.76, 5.43, 15.8], [1.92, 4.07, 17.72], [0.0, 2.72, 17.72], [0.0, 1.36, 19.64], [-5.76, 5.43, 19.64], [1.92, 4.07, 21.56], [0.0, 2.72, 21.56], [0.0, 1.36, 23.48], [-5.76, 5.43, 23.48], [1.93, 4.04, 25.38], [-0.01, 2.71, 25.42], [0.0, 1.33, 27.34], [-5.68, 5.53, 27.21], [1.85, 3.93, 29.02], [-0.04, 2.6, 29.29], [0.01, 2.22, 6.93], [-5.75, 4.58, 6.93], [0.01, 6.79, 8.15], [1.93, 5.45, 8.15], [-1.91, 4.08, 10.05], [-3.83, 2.72, 10.05], [0.0, 6.79, 11.96], [1.92, 5.44, 11.96], [-1.92, 4.07, 13.88], [0.0, 8.15, 13.88], [0.0, 6.79, 15.8], [1.92, 5.43, 15.8], [-1.92, 4.07, 17.72], [-3.84, 2.72, 17.72], [0.0, 6.79, 19.64], [1.92, 5.43, 19.64], [-1.92, 4.07, 21.56], [-3.84, 2.72, 21.56], [0.0, 6.79, 23.48], [1.92, 5.43, 23.48], [-1.94, 4.07, 25.43], [-0.01, 8.13, 25.38], [-0.08, 6.68, 27.23], [1.9, 5.44, 27.26], [-1.93, 4.0, 29.37], [0.1, 8.06, 29.06], [0.01, 7.65, 6.93], [1.93, 4.58, 6.93], [-2.88, 6.02, 50.61], [0.68, 7.57, 50.63], [-0.27, 7.78, 49.29], [-2.35, 5.17, 49.29], [-3.76, 4.1, 49.27], [-0.81, 6.08, 49.26], [-1.41, 3.88, 48.42], [-1.8, 8.23, 48.42], [0.61, 7.53, 47.78], [-2.88, 5.92, 47.77], [-4.36, 6.3, 46.85], [-2.38, 8.97, 46.85], [-0.02, 5.29, 46.83], [-4.78, 4.58, 46.83], [-1.5, 7.74, 45.89], [-1.97, 4.0, 45.88], [-3.43, 6.0, 45.3], [0.87, 7.04, 45.31], [-0.6, 7.48, 44.34], [-2.52, 4.76, 44.34], [-3.97, 3.75, 44.34], [-1.07, 5.77, 44.34], [-1.62, 3.56, 43.35], [-2.04, 7.92, 43.35], [0.34, 7.21, 42.82], [-3.08, 5.56, 42.82], [-4.52, 6.01, 41.83], [-2.6, 8.72, 41.83], [-0.21, 4.99, 41.83], [-4.99, 4.31, 41.84], [-1.7, 7.52, 40.84], [-2.12, 3.74, 40.84], [-3.58, 5.74, 40.32], [0.68, 6.8, 40.32], [-0.76, 7.25, 39.33], [-2.68, 4.54, 39.33], [-4.13, 3.52, 39.33], [-1.23, 5.55, 39.33], [-1.78, 3.34, 38.34], [-2.2, 7.7, 38.34], [0.18, 6.98, 37.81], [-3.24, 5.34, 37.81], [-4.68, 5.78, 36.82], [-2.76, 8.5, 36.82], [-0.37, 4.77, 36.82], [-5.15, 4.08, 36.82], [-1.86, 7.26, 35.9], [-2.27, 3.48, 35.82], [-3.74, 5.49, 35.29], [0.49, 6.58, 35.32], [-0.99, 7.02, 34.37], [-2.82, 4.25, 34.32], [-4.32, 3.28, 34.37], [-1.4, 5.3, 34.33], [-1.91, 3.17, 33.2], [-2.5, 7.41, 33.5], [-0.02, 6.85, 32.87], [-3.47, 4.95, 32.78], [-4.97, 5.27, 31.99], [0.87, 5.79, 31.8], [-0.41, 4.63, 31.81], [-1.55, 9.01, 31.88], [-2.16, 6.57, 31.15], [0.23, 6.89, 30.39], [0.96, 3.3, 50.61], [-3.16, 10.28, 50.63], [-4.11, 10.49, 49.29], [1.49, 2.46, 49.29], [0.08, 1.38, 49.27], [-4.65, 8.8, 49.26], [-5.25, 6.59, 48.42], [2.04, 5.51, 48.42], [-3.23, 10.24, 47.78], [0.96, 3.21, 47.77], [-0.52, 3.58, 46.85], [1.46, 6.26, 46.85], [-3.86, 8.0, 46.83], [-0.94, 1.86, 46.83], [2.34, 5.03, 45.89], [-5.81, 6.72, 45.88], [0.41, 3.29, 45.3], [-2.97, 9.75, 45.31], [3.24, 4.76, 44.34], [1.32, 2.05, 44.34], [-0.13, 1.03, 44.34], [-4.91, 8.49, 44.34], [-5.46, 6.28, 43.35], [1.8, 5.21, 43.35], [-3.5, 9.92, 42.82], [0.76, 2.84, 42.82], [-0.68, 3.29, 41.83], [1.24, 6.01, 41.83], [-4.05, 7.71, 41.83], [-1.15, 1.59, 41.84], [2.14, 4.81, 40.84], [-5.96, 6.45, 40.84], [0.26, 3.02, 40.32], [-3.16, 9.52, 40.32], [3.08, 4.54, 39.33], [1.16, 1.82, 39.33], [-0.29, 0.81, 39.33], [-5.07, 8.27, 39.33], [-5.62, 6.05, 38.34], [1.64, 4.98, 38.34], [-3.66, 9.7, 37.81], [0.6, 2.62, 37.81], [-0.84, 3.07, 36.82], [1.08, 5.78, 36.82], [-4.21, 7.49, 36.82], [-1.31, 1.37, 36.82], [1.97, 4.58, 35.79], [-6.14, 6.2, 35.84], [0.08, 2.79, 35.29], [-3.34, 9.29, 35.29], [-4.78, 9.7, 34.25], [0.96, 1.56, 34.33], [-0.49, 0.56, 34.31], [-5.27, 7.99, 34.32], [-5.97, 5.61, 33.38], [1.52, 4.79, 33.21], [-3.91, 9.28, 32.69], [0.49, 2.38, 32.78], [-0.84, 2.91, 31.69], [-3.04, 7.88, 31.79], [-4.63, 6.98, 31.95], [-1.5, 1.28, 31.82], [1.76, 4.83, 30.53], [-5.45, 5.31, 30.28]], "largest_force_eV_per_A": 0.154}, "notes_on_the_results": {"warnings": ["Alone, the slab of Si has states deep in its gap, as a face that isn't fully reconstructed does. Its bare levels, the dipole and the work may therefore be far from a real surface's, and so may the line-up where the crystals hardly bond.", "The joined cell has rearranged, moving an atom of F in AlF₃ by 2.2 Å, and another search could end elsewhere."]}, "run_times": ["structure search with the learned potential PET-MAD and D3 (206 atoms): 812 s on 16 vCPUs (Intel Xeon).", "r²SCAN+rVV10 potentials and edges of a bulk crystal in our DFT code, 2 runs (2 to 8 atoms): 5 to 9 s each on 16 vCPUs (AMD EPYC, Intel Xeon).", "HSE06 band edges of a bulk crystal in our DFT code, 2 runs (2 to 8 atoms): 6 to 10 s each on 16 vCPUs (Intel Xeon).", "r²SCAN+rVV10 relaxation of a slab in our DFT code, 8 runs (78 to 206 atoms): 75 to 3,129 s each on 16 vCPUs (AMD EPYC, Intel Xeon).", "r²SCAN+rVV10 single point of a slab in our DFT code, 7 runs (78 to 206 atoms): 33 to 114 s each on 16 vCPUs (AMD EPYC)."]}